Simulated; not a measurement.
{"formula": "Nb6W5Al", "space_group": "Immm", "property": "Bader charges", "method": {"name": "r²SCAN, with Bader's analysis of the density", "program": "our DFT code", "known_error": "In our tests on over 100 crystals, our DFT code's and VASP's mean charges of an element differed by 0.01 e in the median, and by about 0.3 e at most, in perchlorates, where our DFT code's match a calculation with all the electrons."}, "notes": ["Sites are numbered by element in the order of the structure's list, and are given only where an element's atoms differ by 0.05 e or more.", "A Bader charge is not an oxidation state: in a salt it's usually smaller, and in an alloy it also counts how the atoms share the space.", "Our own script averages the atoms' charges, and gives any maximum of the density on a bond between two like atoms of a non-metal or metalloid to those atoms.", "Electrons between the atoms, as in an electride, count as an atom's unless the density has a maximum there.", "The values leave out spin–orbit coupling."], "structure": {"cell": {"a": 4.549, "b": 6.472, "c": 13.738}, "sites": [["Nb", "4g", 0, 0.243, 0], ["Nb", "8l", 0, 0.2528, 0.332], ["W", "2b", 0, 0.5, 0.5], ["W", "4i", 0, 0, 0.1685], ["W", "4j", 0.5, 0, 0.3391], ["Al", "2c", 0.5, 0.5, 0]], "relaxed_in": "r²SCAN", "starting_structure": "a guess, made by putting other elements into a known structure and scaling its cell"}, "values": {"mean_charges_e": {"Nb": 0.64, "W": -0.8, "Al": 0.16}, "charges_of_unlike_sites_e": {"Nb1": 0.6, "Nb2": 0.67, "W1": -0.9, "W2": -0.67, "W3": -0.89}, "mean_basin_volumes_Å3": {"Nb": 14.8, "W": 19.9, "Al": 13.7}}, "ground_state": {"method": "r²SCAN", "program": "our DFT code", "energy_above_hull_meV_per_atom": 58, "magnetic_order": "none"}, "run_times": {"this_property": ["Our DFT code, r²SCAN single point with Bader charges (12 atoms, 480 k-points): 29 s on 16 vCPUs (Intel Xeon)."]}}